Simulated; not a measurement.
{"formula": "La6ReCl10", "space_group": "P1", "property": "Bader charges", "method": {"name": "r²SCAN+rVV10, with Bader's analysis of the density", "program": "our DFT code", "known_error": "In our tests on over 100 crystals, our DFT code's and VASP's mean charges of an element differed by 0.01 e in the median, and by about 0.3 e at most, in perchlorates, where our DFT code's match a calculation with all the electrons."}, "notes": ["Sites are numbered by element in the order of the structure's list, and are given only where an element's atoms differ by 0.05 e or more.", "A Bader charge is not an oxidation state: in a salt it's usually smaller, and in an alloy it also counts how the atoms share the space.", "Our own script averages the atoms' charges, and gives any maximum of the density on a bond between two like atoms of a non-metal or metalloid to those atoms.", "The values leave out spin–orbit coupling.", "The remaining notes are on the crystal's structure and ground state.", "r²SCAN+rVV10 can choose the wrong magnetic order, or give one to a crystal that really has none."], "caution": "The crystal's structure or ground state is in some doubt; see the notes after the results.", "structure": {"cell": {"a": 7.57, "b": 8.962, "c": 8.952, "alpha": 110.25, "beta": 111.87, "gamma": 98.77}, "sites": [["La", "1a", 0, 0, 0], ["La", "1a", 0.1371, 0.366, 0.8778], ["La", "1a", 0.3058, 0.7957, 0.779], ["La", "1a", 0.4445, 0.1566, 0.6548], ["La", "1a", 0.5868, 0.2747, 0.1979], ["La", "1a", 0.8588, 0.8789, 0.4567], ["Re", "1a", 0.2255, 0.071, 0.8263], ["Cl", "1a", -0.0038, 0.6596, 0.862], ["Cl", "1a", 0.1399, 0.887, 0.3093], ["Cl", "1a", 0.3062, 0.2698, 0.3446], ["Cl", "1a", 0.4385, 0.4954, 0.7891], ["Cl", "1a", 0.4783, 0.5768, 0.2227], ["Cl", "1a", 0.6094, 0.8707, 0.6548], ["Cl", "1a", 0.6763, 0.9515, 0.1251], ["Cl", "1a", 0.7713, 0.2044, 0.5323], ["Cl", "1a", 0.8368, 0.287, 0.9998], ["Cl", "1a", 0.9649, 0.5775, 0.4303]], "relaxed_in": "r²SCAN+rVV10", "starting_structure": "a guess, made by putting other elements into another crystal's structure, and relaxing or resizing it with learned potentials"}, "values": {"mean_charges_e": {"La": 1.67, "Re": -2.2, "Cl": -0.78}, "charges_of_unlike_sites_e": {"La1": 1.68, "La2": 1.58, "La3": 1.46, "La4": 1.68, "La5": 1.8, "La6": 1.8}, "mean_basin_volumes_Å3": {"La": 23.3, "Re": 35.7, "Cl": 31.8}}, "ground_state": {"method": "r²SCAN+rVV10", "program": "our DFT code", "energy_above_hull_meV_per_atom": 19, "magnetic_order": "ferromagnetic", "kind_of_order_is_decided_in_this_method": false}, "notes_on_the_results": {"notes": ["The remaining notes are on the crystal's structure and ground state.", "In r²SCAN+rVV10, a gap as narrow as this crystal's is often half the real one, or less."]}, "run_times": {"this_property": ["Our DFT code, r²SCAN+rVV10 single point with Bader charges (17 atoms, 96 k-points, spin-polarised): 3.0 min on 16 vCPUs (Intel Xeon)."]}}